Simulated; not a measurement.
{"formula": "CaSn(PO4)2", "space_group": "C2/c", "property": "elastic stiffness", "method": {"name": "r²SCAN, from the stresses under strains of about 1% with the atoms relaxed, at 0 K", "program": "dft", "known_error": "In our tests of r²SCAN on semiconductors and insulators without moments, the bulk modulus was typically 6% from the measured one (167 crystals), and the shear modulus 4%, mostly too high (57)."}, "notes": ["The constants are the independent ones, in Voigt's notation, with x along a and y in the plane of a and b.", "The first three moduli are a polycrystal's, as Hill's means of Reuss's and Voigt's bounds, and they give the sound speeds and the Debye temperature. The hydrostatic bulk modulus is a single crystal's, in the limit of zero pressure. The minimum conductivity is Cahill's estimate of what vibrations alone would carry in the same solid fully disordered, at high temperature, and isn't the crystal's.", "An elastically stable crystal can still have unstable vibrations.", "The values leave out spin–orbit coupling.", "The remaining notes are on the crystal's structure and ground state.", "The gap in r²SCAN is typically 20 to 30% too narrow, by our tests."], "structure": {"cell": {"a": 16.221, "b": 5.248, "c": 7.98, "beta": 117.56}, "sites": [["Ca", "4e", 0, 0.6743, 0.25], ["Sn", "4c", 0.25, 0.25, 0], ["P", "8f", 0.1362, 0.2365, 0.2499], ["O", "8f", 0.0437, 0.275, 0.0801], ["O", "8f", 0.1358, 0.0199, 0.8494], ["O", "8f", 0.1515, 0.4622, 0.3896], ["O", "8f", 0.2223, 0.2283, 0.2181]], "relaxed_in": "r²SCAN", "starting_structure": "a guess, made by putting other elements into another crystal's structure, and relaxing or resizing it with learned potentials"}, "values": {"bulk_modulus_GPa": 77.1, "shear_modulus_GPa": 48.6, "young_modulus_GPa": 120, "poisson_ratio": 0.24, "elastically_stable": true, "elastic_constants_GPa": {"C11": 97.4, "C12": 40.0, "C13": 35.7, "C22": 207, "C23": 76.1, "C33": 149, "C44": 62.8, "C55": 41.3, "C66": 51.1, "C15": 11.9, "C25": 15.2, "C35": 3.5, "C46": 16.9}, "density_g_per_cm3": 3.85, "hydrostatic_bulk_modulus_GPa": 70.1, "bulk_modulus_bounds_GPa": [70.1, 84.2], "shear_modulus_bounds_GPa": [46.0, 51.2], "universal_anisotropy_index": 0.76, "bulk_over_shear_modulus": 1.59, "young_moduli_along_x_y_z_GPa": [83.9, 160, 116], "linear_compressibilities_along_x_y_z_per_TPa": [8.49, 2.09, 3.69], "longitudinal_sound_speed_km_per_s": 6.07, "transverse_sound_speed_km_per_s": 3.55, "mean_sound_speed_km_per_s": 3.94, "debye_temperature_K": 505, "minimum_lattice_thermal_conductivity_W_per_m_K": 1.4}, "ground_state": {"method": "r²SCAN", "program": "dft", "energy_above_hull_meV_per_atom": 1, "magnetic_order": "none"}, "run_times": {"this_property": ["r²SCAN relaxation in a fixed cell for the elastic constants, 9 runs (24 atoms, 72 k-points): from 12 s (2 steps) to 31 s (7 steps) on 16 vCPUs (AMD EPYC), summing to 3.3 min."]}}